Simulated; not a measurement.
{"series": "Adsorption of the radicals CH3, NH2, OH and F on Ru(0001), with a quarter layer of O in hcp hollows (2×2)", "what_changes": "the element", "about": "These values are gathered from the members' own records, and the series may have further members that aren't given here. A pair of members is compared in the methods that have both. The methods disagree on it if two put it in opposite orders, each by more than any stated margin, and it's otherwise too close to tell if one is within that margin. Signs are counted likewise. A percentage is null where the mean size is within the margin. Agreement between methods doesn't show that they're right.", "quantities": [{"quantity": "adsorption energy, in eV", "methods_and_checks": ["Plane-wave PAW DFT, with one adsorbate in a periodic slab's cell. A learned potential proposed the poses, r²SCAN+rVV10 relaxed the best, and the other functionals took its lowest structure, which they relaxed again on metals and left as it was elsewhere, so another form may be lower in them. Each value is for the lowest structure found in which the adsorbate stays whole, counted from the clean slab and the free adsorbate, and is negative for binding. A member that reacted in every start, or in effect in its lowest structure, is missing. Reactions weren't searched for and no barrier was calculated, so a member with no remark on a lower product may be only metastable too. Members can also differ in their cell, as each one's coverage shows, and unlike surfaces in their slab's thickness and in how fully they're ended."], "members": [{"member": "CH3", "note": "1.0 per nm²; C bonded to the surface's Ru at 2.29 Å; its class is unchecked against measurements", "r²SCAN+rVV10": -2.02, "rev-vdW-DF2": -2.07, "vdW-DF2": -1.31, "RPBE": -1.35}, {"member": "NH2", "note": "1.0 per nm²; N bonded to the surface's Ru at 2.07 Å; its class is unchecked against measurements", "r²SCAN+rVV10": -3.06, "rev-vdW-DF2": -3.14, "vdW-DF2": -2.53, "RPBE": -2.41}, {"member": "F", "note": "1.0 per nm²; F bonded to the surface's Ru at 1.92 Å; its class is unchecked against measurements", "r²SCAN+rVV10": -4.08, "rev-vdW-DF2": -4.21, "vdW-DF2": -3.96, "RPBE": -3.73}], "agreement": {"margin": 0.05, "all methods": {"on_each_member's_sign": {"agree": 3, "disagree": 0}, "on_each_pair's_order": {"agree": 3, "disagree": 0}}, "rev-vdW-DF2 against r²SCAN+rVV10": {"on_each_member's_sign": {"agree": 3, "disagree": 0}, "on_each_pair's_order": {"agree": 3, "disagree": 0}, "mean_difference": -0.0867, "mean_absolute_difference_as_percent_of_the_mean_size": 2.8, "mean_absolute_difference_in_changes_between_members_as_percent_of_their_mean_size": 3.9}, "vdW-DF2 against r²SCAN+rVV10": {"on_each_member's_sign": {"agree": 3, "disagree": 0}, "on_each_pair's_order": {"agree": 3, "disagree": 0}, "mean_difference": 0.453, "mean_absolute_difference_as_percent_of_the_mean_size": 14.8, "mean_absolute_difference_in_changes_between_members_as_percent_of_their_mean_size": 28.6}, "RPBE against r²SCAN+rVV10": {"on_each_member's_sign": {"agree": 3, "disagree": 0}, "on_each_pair's_order": {"agree": 3, "disagree": 0}, "mean_difference": 0.557, "mean_absolute_difference_as_percent_of_the_mean_size": 18.2, "mean_absolute_difference_in_changes_between_members_as_percent_of_their_mean_size": 15.5}}}]}